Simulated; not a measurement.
{"series": "Ordered monolayers: R–NH₂ → RNH₂*; bare W(110); 4.72 molecules per nm²", "what_changes": "the tail", "about": "These values are gathered from the members' own records, and the series may have further members that aren't given here. A pair of members is compared in the methods that have both. The methods disagree on it if two put it in opposite orders, each by more than any stated margin, and it's otherwise too close to tell if one is within that margin. Signs are counted likewise. A percentage is null where the mean size is within the margin. Agreement between methods doesn't show that they're right.", "quantities": [{"quantity": "the energy of the equation, per molecule, in eV", "methods_and_checks": ["Plane-wave PAW DFT in VASP 6.6.1, at 0 K with no vibrations. rev-vdW-DF2 relaxed the structures, and r²SCAN+rVV10, optB88-vdW and BEEF-vdW are single points on those. These calculations missed our marks against measured monolayers, as their changes of work function are off by 69 to 87%, mostly too negative, and their energies are unchecked. A second, harder search of 55 random layers found a packing over 0.1 eV lower for 3 of them, by up to 0.3 eV (16%). It moved their changes of work function, which depend strongly on the packing, by about 0.14 eV (12%) on average, and by up to 1.6 eV."], "members": [{"member": "R = butyl", "rev-vdW-DF2": -1.36, "r²SCAN+rVV10": -1.41, "optB88-vdW": -1.47, "BEEF-vdW": -1.02}, {"member": "R = phenyl", "note": "Not every molecule has a bond to the face, going by distances. A ring has leant over, and binds the metal through its own carbons, so its values are unlike an upright layer's, which in BEEF-vdW is often the lower.", "rev-vdW-DF2": -1.82, "r²SCAN+rVV10": -2.01, "optB88-vdW": -1.75, "BEEF-vdW": -1.19}, {"member": "R = octyl", "rev-vdW-DF2": -1.7, "r²SCAN+rVV10": -1.76, "optB88-vdW": -1.95, "BEEF-vdW": -1.29}, {"member": "R = dodecyl", "rev-vdW-DF2": -2.06, "r²SCAN+rVV10": -2.12, "optB88-vdW": -2.45, "BEEF-vdW": -1.62}, {"member": "R = octadecyl", "rev-vdW-DF2": -2.58, "r²SCAN+rVV10": -2.64, "optB88-vdW": -3.18, "BEEF-vdW": -2.06}], "agreement": {"margin": 0.1, "all methods": {"on_each_member's_sign": {"agree": 5, "disagree": 0}, "on_each_pair's_order": {"agree": 9, "disagree": 1}}, "r²SCAN+rVV10 against rev-vdW-DF2": {"on_each_member's_sign": {"agree": 5, "disagree": 0}, "on_each_pair's_order": {"agree": 10, "disagree": 0}, "mean_difference": -0.084, "mean_absolute_difference_as_percent_of_the_mean_size": 4.4, "mean_absolute_difference_in_changes_between_members_as_percent_of_their_mean_size": 10.0}, "optB88-vdW against rev-vdW-DF2": {"on_each_member's_sign": {"agree": 5, "disagree": 0}, "on_each_pair's_order": {"agree": 9, "disagree": 1}, "mean_difference": -0.256, "mean_absolute_difference_as_percent_of_the_mean_size": 14.9, "mean_absolute_difference_in_changes_between_members_as_percent_of_their_mean_size": 57.9}, "BEEF-vdW against rev-vdW-DF2": {"on_each_member's_sign": {"agree": 5, "disagree": 0}, "on_each_pair's_order": {"agree": 9, "disagree": 0, "too_close_to_tell": 1}, "mean_difference": 0.468, "mean_absolute_difference_as_percent_of_the_mean_size": 24.6, "mean_absolute_difference_in_changes_between_members_as_percent_of_their_mean_size": 24.6}}}, {"quantity": "the change of work function, in eV", "methods_and_checks": ["Plane-wave PAW DFT in VASP 6.6.1, at 0 K with no vibrations. rev-vdW-DF2 relaxed the structures, and r²SCAN+rVV10, optB88-vdW and BEEF-vdW are single points on those. These calculations missed our marks against measured monolayers, as their changes of work function are off by 69 to 87%, mostly too negative, and their energies are unchecked. A second, harder search of 55 random layers found a packing over 0.1 eV lower for 3 of them, by up to 0.3 eV (16%). It moved their changes of work function, which depend strongly on the packing, by about 0.14 eV (12%) on average, and by up to 1.6 eV."], "members": [{"member": "R = butyl", "rev-vdW-DF2": -2.94, "r²SCAN+rVV10": -3.13, "optB88-vdW": -2.94, "BEEF-vdW": -2.91}, {"member": "R = phenyl", "note": "Not every molecule has a bond to the face, going by distances. A ring has leant over, and binds the metal through its own carbons, so its values are unlike an upright layer's, which in BEEF-vdW is often the lower.", "rev-vdW-DF2": -2.47, "r²SCAN+rVV10": -2.64, "optB88-vdW": -2.45, "BEEF-vdW": -2.38}, {"member": "R = octyl", "rev-vdW-DF2": -2.9, "r²SCAN+rVV10": -3.06, "optB88-vdW": -2.9, "BEEF-vdW": -2.89}, {"member": "R = dodecyl", "rev-vdW-DF2": -2.96, "r²SCAN+rVV10": -3.14, "optB88-vdW": -2.96, "BEEF-vdW": -2.94}, {"member": "R = octadecyl", "rev-vdW-DF2": -2.93, "r²SCAN+rVV10": -3.11, "optB88-vdW": -2.93, "BEEF-vdW": -2.92}], "agreement": {"margin": 0.3, "all methods": {"on_each_member's_sign": {"agree": 5, "disagree": 0}, "on_each_pair's_order": {"agree": 4, "disagree": 0, "too_close_to_tell": 6}}, "r²SCAN+rVV10 against rev-vdW-DF2": {"on_each_member's_sign": {"agree": 5, "disagree": 0}, "on_each_pair's_order": {"agree": 4, "disagree": 0, "too_close_to_tell": 6}, "mean_difference": -0.176, "mean_absolute_difference_as_percent_of_the_mean_size": 6.2, "mean_absolute_difference_in_changes_between_members_as_percent_of_their_mean_size": null}, "optB88-vdW against rev-vdW-DF2": {"on_each_member's_sign": {"agree": 5, "disagree": 0}, "on_each_pair's_order": {"agree": 4, "disagree": 0, "too_close_to_tell": 6}, "mean_difference": 0.004, "mean_absolute_difference_as_percent_of_the_mean_size": 0.1, "mean_absolute_difference_in_changes_between_members_as_percent_of_their_mean_size": null}, "BEEF-vdW against rev-vdW-DF2": {"on_each_member's_sign": {"agree": 5, "disagree": 0}, "on_each_pair's_order": {"agree": 4, "disagree": 0, "too_close_to_tell": 6}, "mean_difference": 0.032, "mean_absolute_difference_as_percent_of_the_mean_size": 1.1, "mean_absolute_difference_in_changes_between_members_as_percent_of_their_mean_size": null}}}]}